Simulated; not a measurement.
{"series": "Slip in B2 RuSi", "what_changes": "the fault or slip", "about": "These values are gathered from the members' own records, and the series may have further members that aren't given here. A pair of members is compared in the methods that have both. The methods disagree on it if two put it in opposite orders, each by more than any stated margin, and it's otherwise too close to tell if one is within that margin. Signs are counted likewise. A percentage is null where the mean size is within the margin. Agreement between methods doesn't show that they're right.", "quantities": [{"quantity": "the highest energy on the straight path, in mJ/m²", "methods_and_checks": ["r²SCAN relaxed a member in the DFT code, with plane waves and PAW, and any other functional is a single point on that structure, scaled to its own volume but for HSE06 and TASK. The energy of slip hasn't been checked against measurements."], "members": [{"member": "slip by 1/2[1 -1 1] on (1 1 0)", "note": "The straight path is highest at its end, so no barrier holds the fault there. Before that it peaks near 0.4 of the vector, at about 1063 mJ/m² in r²SCAN, and dips.", "r2SCAN": 1467.0, "PBEsol": 1527.0, "RPBE": 1343.0, "LDA": 1568.0}, {"member": "slip by 1/2[1 1 -1] on (1 1 2)", "note": "The straight path is highest at its end, so no barrier holds the fault there. Before that it peaks near 0.5 of the vector, at about 1121 mJ/m² in r²SCAN, and dips.", "r2SCAN": 1884.0, "PBEsol": 1862.0, "RPBE": 1666.0, "LDA": 1908.0}, {"member": "slip by [0 0 1] on (1 0 0)", "r2SCAN": 1253.0, "PBEsol": 1402.0, "RPBE": 1155.0, "LDA": 1387.0}, {"member": "slip by [0 0 1] on (1 1 0)", "r2SCAN": 1303.0, "PBEsol": 1400.0, "RPBE": 1154.0, "LDA": 1417.0}], "agreement": {"margin": 5.0, "all methods": {"on_each_member's_sign": {"agree": 4, "disagree": 0}, "on_each_pair's_order": {"agree": 5, "disagree": 0, "too_close_to_tell": 1}}, "PBEsol against r2SCAN": {"on_each_member's_sign": {"agree": 4, "disagree": 0}, "on_each_pair's_order": {"agree": 5, "disagree": 0, "too_close_to_tell": 1}, "mean_difference": 71.0, "mean_absolute_difference_as_percent_of_the_mean_size": 5.6, "mean_absolute_difference_in_changes_between_members_as_percent_of_their_mean_size": 26.7}, "RPBE against r2SCAN": {"on_each_member's_sign": {"agree": 4, "disagree": 0}, "on_each_pair's_order": {"agree": 5, "disagree": 0, "too_close_to_tell": 1}, "mean_difference": -147.0, "mean_absolute_difference_as_percent_of_the_mean_size": 10.0, "mean_absolute_difference_in_changes_between_members_as_percent_of_their_mean_size": 18.7}, "LDA against r2SCAN": {"on_each_member's_sign": {"agree": 4, "disagree": 0}, "on_each_pair's_order": {"agree": 6, "disagree": 0}, "mean_difference": 93.2, "mean_absolute_difference_as_percent_of_the_mean_size": 6.3, "mean_absolute_difference_in_changes_between_members_as_percent_of_their_mean_size": 16.7}}}]}